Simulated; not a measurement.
{"title": "Ordered monolayers of R–PO(OH)₂ (R = dodecyl) on bare TiN(100)", "method": "Plane-wave PAW DFT in VASP 6.6.1, at 0 K with no vibrations. rev-vdW-DF2 relaxed the structures, and r²SCAN+rVV10, optB88-vdW and BEEF-vdW are single points on those. The three vdW-DFs use VASP's recommended PAW datasets at 500 eV, and r²SCAN+rVV10 harder ones at 600 eV. The single points have real-space projectors, a dipole correction and on a metal a finer mesh of k-points than the relaxations. Smearing is Gaussian, of 0.15 eV on a metal and otherwise 0.03, and energies are extrapolated to none. At each density, rigid molecules with extended chains were packed from random starts, the learned potential PET-MAD-S with D3 relaxed and varied the best of those, and DFT relaxed the lowest few. The free molecule is the lowest of up to four conformers, with its chain extended.", "known_errors": "This kind of calculation missed our marks against measured monolayers, each of which was compared at its measured density, or else at the one with the lowest energy per molecule. For 33 layers the change of work function was off by 0.5 to 0.6 eV (69 to 87%, by the functional), mostly too negative, which is about as poor as guessing one value. Only 8 of those were measured from a clean face, and there rev-vdW-DF2 was off by 0.4 eV (56%). The tilts of 22 were off by 23° (109%), mostly too large. The thicknesses of 13 were off by 18%, and the densities of 18 by 19%, both mostly too small. The energies are unchecked. A second, harder search of 55 random layers found a packing over 0.1 eV lower for 3 of them, by up to 0.3 eV (16%). It moved their changes of work function, which depend strongly on the packing, by about 0.14 eV (12%) on average, and by up to 1.6 eV. Finer k-points moved 16 layers' energies by at most 0.02 eV (0.3% on average). The layer is a perfect crystal with at most three molecules in its cell, on a flat face. So small a cell can space the heads unevenly, which overstates a layer's crowding. A real layer has disordered chains, domains and pinholes, and may rebuild the face, as thiolates do on Cu, Ag and Au by binding adatoms. The search started from the stated form of the head, with acidic protons free to move, so another form may be lower. No barrier to forming the layer, or to its falling apart, was calculated. The energies leave out the entropy that a gas loses on binding, and any solvent, so they don't by themselves say which density forms. ", "face": {"name": "bare TiN(100)", "made": "The slab was cut from the bulk crystal, with 4 atomic layers. The lowest 2 are held at the bulk's places. It keeps the lattice constants of r²SCAN+rVV10, and was relaxed again in each layer's own cell."}, "molecule": {"formula": "C₁₂H₂₇O₃P", "smiles": "OP(=O)(O)CCCCCCCCCCCC", "R": "dodecyl"}, "equation": "R–PO(OH)₂ → RPO₃* + H₂", "notation": "* marks what is on the face, and a negative energy is downhill from the clean face and the gas. A tilt is from the face's normal, and the thickness runs from the clean face's highest atom to each molecule's highest, both other than H, and is averaged over the cell's molecules. The change of work function is that of the vacuum level over the face, against that under the slab.", "layers": [{"molecules_per_nm²": 4.48, "area_per_molecule_Å²": 22.3, "molecules_in_the_cell": 2, "k_points": "4×10", "energy_of_the_equation_per_molecule_eV": {"rev-vdW-DF2": -3.44, "r²SCAN+rVV10": -3.83, "optB88-vdW": -4.14, "BEEF-vdW": -2.87}, "energy_per_area_in_rev-vdW-DF2_eV_per_nm²": -15.4, "change_of_work_function_eV": {"rev-vdW-DF2": 1.79, "r²SCAN+rVV10": 2.08, "optB88-vdW": 1.86, "BEEF-vdW": 1.97}, "work_function_of_the_clean_slab_eV": {"rev-vdW-DF2": 3.19, "r²SCAN+rVV10": 2.78, "optB88-vdW": 3.19, "BEEF-vdW": 3.14}, "tilt_of_each_tail_degrees": [37, 39], "thickness_Å": 14.9, "gauche_bonds_within_the_cell's_tails": 0, "each_molecule's_bonds_to_the_face_Å": ["O–Ti 1.85, O–Ti 1.86", "O–Ti 1.93, O–Ti 1.94, O–Ti 1.99"], "packings_relaxed_with_the_potential": 80, "DFT's_other_packings_above_it_eV_per_molecule": [0.0, 0.01]}, {"molecules_per_nm²": 3.74, "area_per_molecule_Å²": 26.8, "molecules_in_the_cell": 1, "k_points": "7×10", "energy_of_the_equation_per_molecule_eV": {"rev-vdW-DF2": -3.6, "r²SCAN+rVV10": -3.99, "optB88-vdW": -4.26, "BEEF-vdW": -3.14}, "energy_per_area_in_rev-vdW-DF2_eV_per_nm²": -13.5, "change_of_work_function_eV": {"rev-vdW-DF2": 0.64, "r²SCAN+rVV10": 0.84, "optB88-vdW": 0.69, "BEEF-vdW": 0.8}, "work_function_of_the_clean_slab_eV": {"rev-vdW-DF2": 3.2, "r²SCAN+rVV10": 2.8, "optB88-vdW": 3.2, "BEEF-vdW": 3.15}, "tilt_of_each_tail_degrees": [47], "thickness_Å": 13.4, "gauche_bonds_within_the_cell's_tails": 0, "each_molecule's_bonds_to_the_face_Å": ["O–Ti 1.96, O–Ti 1.98, O–Ti 2.02"], "packings_relaxed_with_the_potential": 80, "DFT's_other_packings_above_it_eV_per_molecule": [0.02, 0.43]}, {"molecules_per_nm²": 3.2, "area_per_molecule_Å²": 31.2, "molecules_in_the_cell": 2, "k_points": "5×6", "energy_of_the_equation_per_molecule_eV": {"rev-vdW-DF2": -3.9, "r²SCAN+rVV10": -4.3, "optB88-vdW": -4.55, "BEEF-vdW": -3.55}, "energy_per_area_in_rev-vdW-DF2_eV_per_nm²": -12.5, "change_of_work_function_eV": {"rev-vdW-DF2": 0.71, "r²SCAN+rVV10": 0.91, "optB88-vdW": 0.76, "BEEF-vdW": 0.88}, "work_function_of_the_clean_slab_eV": {"rev-vdW-DF2": 3.18, "r²SCAN+rVV10": 2.79, "optB88-vdW": 3.19, "BEEF-vdW": 3.14}, "tilt_of_each_tail_degrees": [55, 54], "thickness_Å": 12.1, "gauche_bonds_within_the_cell's_tails": 0, "each_molecule's_bonds_to_the_face_Å": ["O–Ti 1.98, O–Ti 2.00, O–Ti 2.05", "O–Ti 2.01, O–Ti 2.01, O–Ti 2.01"], "packings_relaxed_with_the_potential": 80, "DFT's_other_packings_above_it_eV_per_molecule": [0.0, 0.03]}], "between_the_densities": {"molecules_per_nm²_with_the_lowest_energy_per_molecule": {"rev-vdW-DF2": 3.2, "r²SCAN+rVV10": 3.2, "optB88-vdW": 3.2, "BEEF-vdW": 3.2}, "one_density_is_within_0.05_eV_of_the_lowest_in_every_method": true, "energy_of_each_added_molecule_eV": {"from 3.20 to 3.74 per nm²": {"rev-vdW-DF2": -1.8, "r²SCAN+rVV10": -2.2, "optB88-vdW": -2.5, "BEEF-vdW": -0.6}, "from 3.74 to 4.48 per nm²": {"rev-vdW-DF2": -2.6, "r²SCAN+rVV10": -3.0, "optB88-vdW": -3.5, "BEEF-vdW": -1.6}}, "note": "An added molecule's energy is a small difference between two layers, which magnifies their errors several times."}, "structure_of_one_layer": {"molecules_per_nm²": 4.48, "cell_Å": [[-0.0, 10.77, 0.0], [-4.142, -0.828, 0.0], [0.0, 0.0, 42.0]], "atoms_Å": ["Ti -0.41 2.07 1.00 held", "N -2.49 1.66 1.00 held", "Ti -2.49 1.66 3.11 held", "N -0.41 2.07 3.11 held", "Ti -0.41 2.04 5.21", "N -2.48 1.65 5.28", "Ti -2.50 1.71 7.53", "N -2.89 3.72 7.15", "Ti -2.90 3.73 1.00 held", "N -0.83 4.14 1.00 held", "Ti -0.83 4.14 3.11 held", "N -2.90 3.73 3.11 held", "Ti -2.89 3.73 5.18", "N -0.82 4.14 5.22", "Ti -0.80 4.15 7.30", "N -1.24 6.22 7.29", "Ti -3.73 7.87 1.00 held", "N -1.66 8.28 1.00 held", "Ti -1.66 8.28 3.11 held", "N -3.73 7.87 3.11 held", "Ti -3.73 7.87 5.24", "N -1.66 8.29 5.28", "Ti -1.66 8.25 7.51", "N -2.10 -0.37 7.30", "Ti -2.07 -0.41 1.00 held", "N 0.00 0.00 1.00 held", "Ti 0.00 0.00 3.11 held", "N -2.07 -0.41 3.11 held", "Ti -2.08 -0.41 5.25", "N -0.00 -0.00 5.28", "Ti -0.01 0.03 7.54", "N -0.41 2.06 7.31", "Ti -1.24 6.21 1.00 held", "N -3.31 5.80 1.00 held", "Ti -3.31 5.80 3.11 held", "N -1.24 6.21 3.11 held", "Ti -1.25 6.24 5.21", "N -3.31 5.80 5.27", "Ti -3.31 5.76 7.52", "N -3.71 7.83 7.30", "O -1.56 8.48 9.35", "P -0.76 9.43 10.35", "O 0.25 8.69 11.14", "O -0.16 10.56 9.38", "C -1.94 10.29 11.40", "C -1.24 11.11 12.49", "C -2.23 11.72 13.48", "C -1.56 12.55 14.57", "C -2.55 13.24 15.51", "C -1.89 14.09 16.59", "C -2.88 14.79 17.51", "C -2.22 15.65 18.58", "C -3.21 16.32 19.54", "C -2.56 17.19 20.61", "C -3.56 17.82 21.57", "C -2.92 18.69 22.65", "H -2.59 10.93 10.77", "H -2.57 9.50 11.83", "H -0.63 11.90 12.03", "H -0.53 10.45 13.04", "H -2.83 10.92 13.94", "H -2.95 12.35 12.92", "H -0.88 11.90 15.16", "H -0.91 13.32 14.11", "H -3.20 12.48 15.98", "H -3.23 13.88 14.91", "H -1.23 14.84 16.11", "H -1.21 13.44 17.20", "H -3.53 14.03 18.00", "H -3.56 15.42 16.91", "H -1.51 15.03 19.17", "H -1.60 16.43 18.10", "H -3.82 15.54 20.02", "H -3.92 16.93 18.95", "H -1.83 16.57 21.18", "H -1.96 17.98 20.12", "H -4.29 18.41 20.99", "H -4.15 17.01 22.05", "H -3.69 19.12 23.32", "H -2.22 18.12 23.27", "H -2.36 19.53 22.20", "O -3.18 5.09 9.33", "P -2.30 3.87 9.83", "O -2.62 2.38 9.39", "O -0.90 4.14 9.24", "C -2.24 4.02 11.61", "C -1.92 5.48 12.00", "C -1.84 5.66 13.52", "C -1.79 7.13 13.93", "C -1.80 7.31 15.45", "C -2.01 8.75 15.91", "C -2.15 8.87 17.43", "C -2.57 10.26 17.91", "C -2.82 10.32 19.42", "C -3.38 11.65 19.91", "C -3.72 11.65 21.40", "C -4.34 12.96 21.88", "H -3.22 3.71 12.02", "H -1.49 3.30 11.97", "H -2.71 6.14 11.60", "H -0.98 5.81 11.53", "H -0.97 5.11 13.93", "H -2.74 5.20 13.99", "H -0.89 7.61 13.49", "H -2.66 7.65 13.49", "H -0.87 6.91 15.89", "H -2.62 6.69 15.87", "H -2.93 9.15 15.43", "H -1.18 9.39 15.55", "H -1.20 8.58 17.91", "H -2.90 8.14 17.78", "H -1.80 11.01 17.63", "H -3.49 10.56 17.38", "H -1.88 10.08 19.96", "H -3.53 9.51 19.69", "H -2.66 12.46 19.69", "H -4.30 11.89 19.33", "H -4.40 10.81 21.62", "H -2.80 11.45 21.98", "H -4.58 12.93 22.95", "H -3.66 13.81 21.71", "H -5.28 13.17 21.33"]}, "run_times": ["rev-vdW-DF2 relaxation of a molecule in VASP, with the learned potential PET-MAD-S choosing the steps, 4 runs (43 atoms): 391 to 605 s each on 32 vCPUs (AMD EPYC, Intel Xeon).", "single points of a molecule in VASP, in rev-vdW-DF2, optB88-vdW, BEEF-vdW (43 atoms): 412 s on 32 vCPUs (AMD EPYC).", "single points of a molecule in VASP, in r²SCAN+rVV10 (43 atoms): 683 s on 32 vCPUs (AMD EPYC).", "rev-vdW-DF2 relaxation of a molecule in VASP, with the learned potential PET-MAD-S choosing the steps (2 atoms): 160 s on 8 vCPUs (AMD EPYC).", "single points of a molecule in VASP, in rev-vdW-DF2, optB88-vdW, BEEF-vdW (2 atoms): 206 s on 8 vCPUs (AMD EPYC).", "single points of a molecule in VASP, in r²SCAN+rVV10 (2 atoms): 183 s on 8 vCPUs (AMD EPYC).", "search over packings with the learned potential PET-MAD-S and D3, 2 runs (122 to 138 atoms): 576 to 640 s each on 32 vCPUs (AMD EPYC).", "rev-vdW-DF2 relaxation in VASP, with the learned potential PET-MAD-S choosing the steps, 11 runs (56 to 138 atoms): 1,228 to 7,462 s each on 32 vCPUs (AMD EPYC, Intel Xeon).", "rev-vdW-DF2 relaxation in VASP, with the learned potential PET-MAD-S choosing the steps, 5 runs (24 to 40 atoms): 1,308 to 7,498 s each on 16 vCPUs (AMD EPYC, Intel Xeon).", "single points in VASP, in rev-vdW-DF2, optB88-vdW, BEEF-vdW, 5 runs (56 to 138 atoms): 1,763 to 6,129 s each on 32 vCPUs (AMD EPYC, Intel Xeon).", "single points in VASP, in rev-vdW-DF2, optB88-vdW, BEEF-vdW, 3 runs (24 to 40 atoms): 1,987 to 7,409 s each on 16 vCPUs (AMD EPYC).", "single points in VASP, in r²SCAN+rVV10, 6 runs (24 to 138 atoms): 3,061 to 11,126 s each on 32 vCPUs (AMD EPYC, Intel Xeon).", "single points in VASP, in rev-vdW-DF2, with spin, 3 runs (65 to 138 atoms): 1,086 to 2,892 s each on 32 vCPUs (AMD EPYC).", "search over packings with the learned potential PET-MAD-S and D3 (65 atoms): 286 s on 16 vCPUs (AMD EPYC)."]}